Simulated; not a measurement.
{"formula": "Sc2MgZn3", "space_group": "P-3m1", "property": "plasma frequency and Fermi velocity", "method": {"name": "r²SCAN", "program": "The DFT code and BoltzTraP2 26.3.1", "known_error": "In our tests on 28 metals, its plasma frequencies missed the measured ones by 13% in the median and were mostly too high, most of all in the magnets Fe and FeSn, at 1.7 and 2.6 times the measured."}, "notes": ["BoltzTraP2 interpolated the bands from 606 irreducible k-points. The sums over the Fermi surface are at 300 K, without spin–orbit coupling. The plasma frequency is Drude's, unscreened. All electrons are taken to have one mean free path λ, which isn't calculated. Correlations that make electrons heavier are left out."], "values": {"plasma_frequency_eV": 4.8, "rms_fermi_velocity_1e5_m_per_s": 5.3, "resistivity_times_mean_free_path_1e-16_ohm_m2": 11.9, "lowest_plasma_frequency_eV": 4.67, "highest_plasma_frequency_eV": 5.04, "resistivity_times_mean_free_path_along_best_axis_1e-16_ohm_m2": 10.9, "resistivity_times_mean_free_path_along_worst_axis_1e-16_ohm_m2": 12.4}, "structure": {"cell": {"a": 4.649, "c": 5.731}, "sites": [["Sc", "2d", "1/3", "2/3", 0.3147], ["Mg", "1a", 0, 0, 0], ["Zn", "1b", 0, 0, 0.5], ["Zn", "2d", "1/3", "2/3", 0.8184]], "relaxed_in": "r²SCAN", "starting_structure": "a guess, made by putting other elements into another crystal's structure, and relaxing or resizing it with learned potentials"}, "ground_state": {"method": "r²SCAN", "program": "dft", "energy_above_hull_meV_per_atom": 8, "magnetic_order": "none"}, "notes_on_the_results": {"notes": ["The plasma frequency is 4.67 eV in the ab plane and 5.04 along c, with a root mean square of 4.80. On their own k-mesh, these sums have 0.56 states per eV and atom at the Fermi level.", "The resistivity times λ is 12.4 × 10⁻¹⁶ Ω m² in the ab plane and 10.9 along c, with a harmonic mean of 11.9."]}, "run_times": {"this_property": ["r²SCAN single point with band energies, 2 runs (6 atoms, 525 k-points): 10 s (bands at 94 k-points) and 17 s (bands at 231 k-points) on 4 vCPUs (AMD EPYC).", "r²SCAN single point with band energies, 3 runs (6 atoms, 525 k-points): from 9 s to 11 s (both of those: bands at 320 k-points) on 16 vCPUs (AMD EPYC), summing to 30 s.", "BoltzTraP2, band interpolation and Boltzmann transport, 3 runs (6 atoms, 4 bands): from 6 s (94 irreducible k-points) to 7 s (231 irreducible k-points) on 4 vCPUs (Intel Xeon), summing to 19 s.", "Together these used 11 vCPU-minutes."]}}